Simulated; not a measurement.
{"material": "Fm-3m Li₂S(111) on R-3m RbNdS₂(0001)", "family": "junctions of semiconductors and insulators", "design": {"substrate": "RbNdS2", "film": "Li2S", "fit": 1}, "method": "One abrupt interface between two stoichiometric slabs in vacuum, at 0 K, with the film strained to the substrate. Indices are on the axes of each space group's standard setting. Each crystal was relaxed beforehand in r²SCAN+rVV10 in VASP. The learned potential PET-MAD ranked its faces and endings, and with D3 chose the arrangement, and but for magnetic metals and some other magnets set the film's thinning and inner displacements and each slab's far face, which DFT holds as they are. r²SCAN+rVV10 in our DFT code (PAW, 480 eV, dipole correction) relaxed up to 6 Å on each side of the interface, and the same atoms of each slab alone, for up to three pairs of endings. The values are those of the pair with the highest work of separation less the cost of its two cuts, which is the potential's less what the bare slabs gain in DFT. Band edges are those of the unstrained bulk crystals in HSE06, plus any spin–orbit shift from r²SCAN in VASP, lined up by the atoms' potentials in each slab's middle, and followed to the interface along any field there.", "check_against_measurements": {"summary": "The valence offsets were compared with published measurements on 103 pairs, whatever face was measured, and the conduction offsets on 40, many of them derived from measured gaps. They were 0.91 and 0.93 eV off (root mean square). Half of the valence offsets were within 0.38 eV, but 19 missed by over 1 eV, and the worst by 3.9 eV. Sorted afterwards, those with a face that is said to be made neutral by a partly filled plane, or with a warning of a field, did no better than predicting no change, and those with a gap of over 6 eV were about 1.2 eV off. The work and the dipole are unchecked. About a fifth of the library was added after this comparison: most of its magnets, ordered alloys and semimetals, every crystal of over 24 atoms, and those with Pr, Nd or a noble gas.", "properties": {"valence offset": {"bar": "missed, with a mean error in a change of 0.92 eV, against a bar of 0.35 and 1.76 for predicting no change", "least_change_taken_as_resolved": "0.95 eV"}, "conduction offset": {"bar": "missed, with a mean error in a change of 0.70 eV, against a bar of 0.35 and 1.42 for predicting no change", "least_change_taken_as_resolved": "0.95 eV"}}}, "known_limit": "Our DFT code often warns that a k-mesh, which is shifted off Γ, lacks the crystal's symmetry. For 107 bulk crystals with that warning, the HSE06 gaps were within 0.1 eV of VASP's. Its effect on the slabs is untested.", "warnings": ["The 4f electrons of Nd are held in the core, as for a trivalent atom, by pslibrary's PAW files with an added f projector that was set by agreement with VASP.", "In real RbNdS₂, 4f levels can lie inside this gap, which may then be narrower, and neither code has them.", "Nothing tests how far the two crystals would react in time, or whether this interface could be grown. Other faces, endings or oxygen contents can give very different values."], "caution": "Some of these results are doubtful; see the notes after them.", "substrate": {"formula": "RbNdS2", "space_group": "R-3m", "lattice_lengths_A": [4.196, 4.196, 22.913], "face": "(0001)", "cells_in_the_ending": 2, "outer_planes_before_relaxing": "Rb, S₂ at 2.3 Å", "on_the_relaxed_bare_face": "each element's outermost atom lies at a depth of 0.0 Å for Rb, 1.9 Å for S and 3.5 Å for Nd", "hse06_gap_eV": 3.08, "r2scan_rvv10_gap_without_spin_orbit_coupling_eV": 2.53, "spin_orbit_coupling_included": true, "bare_ionisation_energy_eV": 2.47, "bare_electron_affinity_eV": -0.6}, "film": {"formula": "Li2S", "space_group": "Fm-3m", "lattice_lengths_A": [5.66, 5.66, 5.66], "face": "(111)", "cells_in_the_ending": 1, "outer_planes_before_relaxing": "Li, S at 0.8 Å, Li at 1.6 Å", "on_the_relaxed_bare_face": "each element's outermost atom lies at a depth of 0.0 Å for Li and 0.6 Å for S", "note": "The lattice lengths are the unstrained crystal's, and the bare levels the strained film's.", "hse06_gap_eV": 4.32, "r2scan_rvv10_gap_without_spin_orbit_coupling_eV": 3.8, "spin_orbit_coupling_included": false, "bare_ionisation_energy_eV": 5.59, "bare_electron_affinity_eV": 1.26}, "fit": "2 cells of Li₂S(111) on 2 of RbNdS₂(0001), with [10-1] along [11-20], in 30.5 Å² and 60 atoms; the film is strained by +4.8% and +4.8% in the plane and −1.8% along its normal", "values": {"valence_offset_eV": 0.71, "conduction_offset_eV": 1.96, "work_of_separation_J_per_m2": 0.51, "shortest_distance_across_A": 2.51, "interface_dipole_eV": 3.83, "alignment": "staggered (type II), with the lower conduction edge in RbNdS₂ and the higher valence edge in Li₂S"}, "standard_errors": {}, "definitions": {"valence_offset_eV": "The film's valence edge less the substrate's.", "conduction_offset_eV": "The film's conduction edge less the substrate's.", "work_of_separation_J_per_m2": "The energy to part the interface into two relaxed slabs, with the film still strained.", "shortest_distance_across_A": "The shortest distance between an atom of the substrate and one of the film.", "interface_dipole_eV": "How far joining raises the film's levels against the substrate's, from where a common vacuum level puts them."}, "search": ["the learned potential PET-MAD, with D3's dispersion, relaxed 32 placings, and has a work of separation of 0.57 J/m² for this one", "RbNdS₂(0001) is made neutral by a partly filled outer plane, and ends, before relaxing and in 2 cells of its face, in Rb, S₂ at 2.3 Å", "Li₂S ends, before relaxing and in one cell of its face, in Li, S at 0.8 Å, Li at 1.6 Å", "the potential has no spin, and was given La in place of Nd"], "other_endings": [], "bonding": "shortest distance across 2.51 Å (Li–S, the film's atom first); contacts within 1.17 times their covalent radii and 0.7 Å of both atoms' shortest: Li–S 3.3 per nm² at 2.51 Å, S–Rb 9.8 per nm² at 3.11–3.28 Å, Li–Rb 9.8 per nm² at 3.37–3.59 Å", "structure": {"cell_A": [[-2.098, 3.634, 0.0], [-6.294, -3.634, 0.0], [0.0, 0.0, 56.0]], "symbols": "Rb S S Nd Nd S S Rb Rb S S Nd Nd S S Rb Rb S S Nd Nd S S Rb Li S Li Li S Li Li S Li Li S Li Li S Li Li S Li Li S Li Li S Li Li S Li Li S Li Li S Li Li S Li", "substrate_atoms": 24, "positions_from_the_learned_potential_A": [[-4.23, -0.02, 7.38], [-6.28, -1.2, 9.42], [-2.13, -1.22, 9.37], [-2.09, 1.22, 10.92], [-4.22, -2.43, 10.99], [-4.18, 0.01, 12.54], [-0.02, -0.01, 12.53], [-4.2, 2.42, 14.79], [-6.29, -1.21, 14.79], [-6.29, 1.21, 17.08], [-2.1, 1.21, 17.08], [-8.39, -0.0, 18.61], [-4.2, -0.0, 18.61], [-4.2, 2.42, 20.13], [-6.29, -1.21, 20.13], [-2.1, 1.21, 22.43], [-6.29, 1.21, 22.43], [-4.16, 0.04, 24.76], [-0.05, -0.02, 24.7], [-6.3, -1.2, 26.23], [-2.1, -1.19, 26.34], [-2.01, 1.28, 27.98], [-4.28, -2.45, 27.8], [-2.44, -1.38, 30.15], [-0.12, -0.02, 48.62], [-6.41, -1.23, 48.05], [-4.31, -2.44, 47.24], [-6.41, -1.23, 45.61], [-4.31, -2.44, 44.82], [-0.11, -0.02, 44.05], [-4.31, -2.44, 42.4], [-0.11, -0.02, 41.62], [-6.41, -1.23, 40.84], [-0.12, -0.02, 39.19], [-6.41, -1.23, 38.41], [-4.31, -2.44, 37.63], [-6.41, -1.23, 35.98], [-4.33, -2.45, 35.27], [-0.09, -0.0, 34.33], [-4.18, -2.37, 32.85], [-6.28, -3.59, 31.79], [-6.34, -1.2, 31.66], [-4.31, -0.02, 48.62], [-2.21, -1.23, 48.05], [-2.21, 1.19, 47.24], [-2.22, -1.23, 45.61], [-2.21, 1.19, 44.82], [-4.31, -0.02, 44.05], [-2.22, 1.19, 42.4], [-4.31, -0.02, 41.62], [-2.21, -1.23, 40.84], [-4.31, -0.02, 39.19], [-2.21, -1.23, 38.41], [-2.21, 1.19, 37.63], [-2.22, -1.23, 35.98], [-2.19, 1.21, 35.17], [-4.33, -0.04, 34.52], [-2.36, 1.11, 32.71], [-4.39, -0.08, 32.19], [-6.04, -3.46, 29.26]], "relaxed_positions_A": [[-4.23, -0.02, 7.38], [-6.28, -1.2, 9.42], [-2.13, -1.22, 9.37], [-2.09, 1.22, 10.92], [-4.22, -2.43, 10.99], [-4.18, 0.01, 12.54], [-0.02, -0.01, 12.53], [-4.2, 2.42, 14.79], [-6.29, -1.21, 14.79], [-6.29, 1.21, 17.08], [-2.1, 1.21, 17.08], [-8.39, 0.0, 18.61], [-4.2, 0.0, 18.61], [-4.2, 2.42, 20.13], [-6.29, -1.21, 20.13], [-2.1, 1.21, 22.43], [-6.29, 1.21, 22.43], [-4.17, 0.02, 24.75], [-0.05, -0.02, 24.7], [-6.3, -1.21, 26.22], [-2.1, -1.2, 26.28], [-2.03, 1.26, 27.86], [-4.28, -2.46, 27.72], [-2.46, -1.38, 30.12], [-0.11, -0.02, 48.64], [-6.4, -1.23, 48.06], [-4.3, -2.44, 47.25], [-6.4, -1.23, 45.63], [-4.3, -2.44, 44.83], [-0.1, -0.02, 44.06], [-4.3, -2.44, 42.42], [-0.1, -0.02, 41.63], [-6.4, -1.23, 40.85], [-0.11, -0.02, 39.21], [-6.4, -1.23, 38.42], [-4.3, -2.44, 37.64], [-6.4, -1.23, 36.0], [-4.32, -2.45, 35.26], [-0.08, -0.01, 34.33], [-4.15, -2.36, 32.86], [-6.28, -3.59, 31.75], [-6.34, -1.2, 31.66], [-4.3, -0.02, 48.64], [-2.2, -1.23, 48.06], [-2.2, 1.19, 47.25], [-2.2, -1.23, 45.63], [-2.2, 1.19, 44.83], [-4.3, -0.02, 44.06], [-2.2, 1.19, 42.42], [-4.3, -0.02, 41.63], [-2.2, -1.23, 40.85], [-4.3, -0.02, 39.21], [-2.2, -1.23, 38.42], [-2.2, 1.19, 37.64], [-2.2, -1.23, 36.0], [-2.18, 1.2, 35.16], [-4.32, -0.03, 34.52], [-2.36, 1.11, 32.7], [-4.39, -0.07, 32.17], [-6.0, -3.43, 29.27]], "largest_force_eV_per_A": 0.032}, "notes_on_the_results": {"warnings": ["RbNdS₂'s bare levels, and so the dipole, are those of its partly filled plane, and may be far from a real surface's. So may the line-up, where the crystals hardly bond.", "The joined cell has rearranged, moving an atom of Rb in RbNdS₂ by 2.3 Å and an atom of Li in Li₂S by 3.5 Å, and another search could end elsewhere.", "The crystals have begun to react or mix, and the values include that. These atoms have lost at least half of their shortest bonds to their own crystal, and are bonded to the other: 1 Li of Li₂S (from S to S)."]}, "run_times": ["structure search with the learned potential PET-MAD and D3 (60 atoms): 136 s on 16 vCPUs (Intel Xeon).", "r²SCAN+rVV10 potentials and edges of a bulk crystal in our DFT code, 2 runs (3 to 4 atoms): 6 s each on 16 vCPUs (AMD EPYC).", "HSE06 band edges of a bulk crystal in our DFT code (4 atoms): 14 s on 16 vCPUs (AMD EPYC).", "HSE06 band edges of a bulk crystal in our DFT code (3 atoms): 5 s on 16 vCPUs (AMD EPYC).", "r²SCAN+rVV10 relaxation of a slab in our DFT code, 3 runs (24 to 60 atoms): 15 to 50 s each on 16 vCPUs (AMD EPYC, Intel Xeon).", "r²SCAN+rVV10 single point of a slab in our DFT code, 3 runs (24 to 60 atoms): 21 to 32 s each on 16 vCPUs (AMD EPYC, Intel Xeon)."]}